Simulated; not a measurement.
{"material": "P-3m1 PtSe₂(0001) on P2₁/m TiS₃(10-1)", "family": "metals on semiconductors and insulators", "design": {"substrate": "TiS3", "film": "PtSe2", "fit": 1}, "method": "One abrupt interface between two stoichiometric slabs in vacuum, at 0 K, with the film strained to the substrate. Each crystal was relaxed beforehand in r²SCAN+rVV10 in VASP. The learned potential PET-MAD ranked its faces and endings, and with D3 chose the arrangement, and but for a ferromagnet set the film's thinning and inner displacements and each slab's far face, which DFT holds as they are. r²SCAN+rVV10 in our DFT code (PAW, 480 eV, dipole correction) relaxed up to 6 Å on each side of the interface, and the same atoms of each slab alone, for up to three pairs of endings. The values are those of the pair with the highest work of separation less what its two cuts cost in the potential. Band edges are those of the unstrained bulk crystals in HSE06, plus any spin–orbit shift from r²SCAN in VASP, lined up by the atoms' potentials in each slab's middle, and followed to the interface along any field there.", "check_against_measurements": {"summary": "The barriers were compared with published measurements on 249 pairs, whatever face was measured and with a pair's two barriers related by its measured gap, and were 0.45 eV off for electrons and 0.53 for holes (root mean square), with the largest misses on wide gaps. Their differences between two substrates under one metal beat predicting none, though for electrons only narrowly without the gaps of over 5 eV, but those between two metals on one substrate didn't: they were 0.44 eV off against 0.38, though 70% of those measured at 0.2 eV or more had the right sign. The works were compared with those of 62 pairs, mostly from liquid drops on ceramics or glass and then raised by 28% (the median by which the solid metals' calculated surface energies exceed their liquids' measured surface tensions), and were 0.76 J/m² too high on average, most of all on nitrides, SiC and diamond, and their differences were worse than predicting none (1.04 against 0.54 J/m²). The dipole is unchecked. Where two metals' barriers were calculated to differ by 0.65 eV or more, the measured difference was typically a third of that, so a ranking of metals is the calculation's, and may not hold in real contacts. The 25 electron barriers that were calculated at 0.6 eV or less, with 1.5 eV or more for holes, were 0.5 eV too low on average. About a fifth of the library was added after this comparison: most of its magnets, ordered alloys and semimetals, every crystal of over 24 atoms, and those with Pr, Nd or a noble gas. Eleven electron barriers with those metals, seven of them Cr's, were then 0.77 eV off, or 0.43 without Cr on BN, which was 2.2 eV too low. Three more were stopped unfinished.", "properties": {"electron barrier": {"bar": "missed, with an error in a change of substrate of 0.63 eV, against a bar of 0.40 and 1.31 for predicting no change", "least_change_taken_as_resolved": "0.65 eV"}, "hole barrier": {"bar": "missed, with an error in a change of substrate of 0.80 eV, against a bar of 0.40 and 1.71 for predicting no change", "least_change_taken_as_resolved": "0.8 eV"}}, "failed": {"a barrier's change between two metals on one substrate": "an error of 0.44 eV, against a bar of 0.40 and 0.38 for predicting no change", "work of separation": "an error in a change of 1.04 J/m², against a bar of 0.45 and 0.54 for predicting no change"}}, "known_limit": "Against measurements of liquid metals on crystals with a gap, this method's works of separation did worse than predicting no change. They are those of ideal, clean faces, and can be many times the measured ones, above all on diamond, SiC and nitrides.", "warnings": ["Nothing tests whether the two crystals would react, or whether this interface could be grown. Other faces, endings or oxygen contents can give very different values."], "caution": "Some of these results are doubtful; see the notes after them.", "substrate": {"formula": "TiS3", "space_group": "P2_1/m", "lattice_lengths_A": [4.988, 3.403, 8.81], "face": "(10-1)", "cells_in_the_ending": 1, "outer_planes_before_relaxing": "S, S₂ at 0.4 Å, Ti at 0.7 Å, Ti at 1.9 Å", "hse06_gap_eV": 1.09, "spin_orbit_coupling_included": false, "bare_ionisation_energy_eV": 5.71, "bare_electron_affinity_eV": 4.63}, "film": {"formula": "PtSe2", "space_group": "P-3m1", "lattice_lengths_A": [3.73, 3.73, 5.346], "face": "(0001)", "cells_in_the_ending": 1, "outer_planes_before_relaxing": "Se, Pt at 1.3 Å, Se at 2.6 Å", "bare_work_function_eV": 4.92}, "fit": "11 cells of PtSe₂(0001) on 4 of TiS₃(10-1), with [5-4-10] along [101], in 130.0 Å² and 259 atoms; the film is strained by +2.5% and −4.3% in the plane and +1.9% along its normal", "values": {"electron_barrier_eV": 0.4, "hole_barrier_eV": 0.69, "work_of_separation_J_per_m2": 0.33, "shortest_distance_across_A": 3.19, "interface_dipole_eV": -0.1}, "standard_errors": {"electron_barrier_eV": 0.2, "hole_barrier_eV": 0.2}, "definitions": {"electron_barrier_eV": "The substrate's conduction edge less the Fermi level.", "hole_barrier_eV": "The Fermi level less the substrate's valence edge.", "work_of_separation_J_per_m2": "The energy to part the interface into two relaxed slabs, with the film still strained.", "shortest_distance_across_A": "The shortest distance between an atom of the substrate and one of the film.", "interface_dipole_eV": "How far joining raises the film's levels against the substrate's, from where a common vacuum level puts them.", "standard_errors": "Rough allowances for tied endings, a field in a slab or charge in r²SCAN's bands. They aren't statistical, and leave out the method's own error."}, "search": ["the learned potential PET-MAD, with D3's dispersion, relaxed 32 placings, and has a work of separation of 0.38 J/m² for this one", "TiS₃ ends, before relaxing and in one cell of its face, in S, S₂ at 0.4 Å, Ti at 0.7 Å, Ti at 1.9 Å", "PtSe₂ ends, before relaxing and in one cell of its face, in Se, Pt at 1.3 Å, Se at 2.6 Å"], "other_endings": [], "bonding": "shortest distance across 3.19 Å (Se–S, the film's atom first); contacts within 1.17 times their covalent radii and 0.7 Å of both atoms' shortest: none", "structure": {"cell_A": [[0.0, 9.548, 0.0], [-13.611, 0.0, 0.0], [0.0, 0.0, 50.4]], "symbols": "S S S Ti Ti S S S S S S Ti Ti S S S S S S Ti Ti S S S S S S Ti Ti S S S S S S Ti Ti S S S S S S Ti Ti S S S S S S Ti Ti S S S S S S Ti Ti S S S S S S Ti Ti S S S S S S Ti Ti S S S S S S Ti Ti S S S S S S Ti Ti S S S S S S Ti Ti S S S S S S Ti Ti S S S S S S Ti Ti S S S S S S Ti Ti S S S S S S Ti Ti S S S S S S Ti Ti S S S S S S Ti Ti S S S S S S Ti Ti S S S Se Pt Se Se Pt Se Se Pt Se Se Pt Se Se Pt Se Se Pt Se Se Pt Se Se Pt Se Se Pt Se Se Pt Se Se Pt Se Se Pt Se Se Pt Se Se Pt Se Se Pt Se Se Pt Se Se Pt Se Se Pt Se Se Pt Se Se Pt Se Se Pt Se Se Pt Se Se Pt Se Se Pt Se Se Pt Se Se Pt Se Se Pt Se Se Pt Se Se Pt Se Se Pt Se Se Pt Se Se Pt Se Se Pt Se", "substrate_atoms": 160, "positions_from_the_learned_potential_A": [[-9.36, 6.17, 6.69], [-9.36, 2.99, 6.87], [-7.66, 8.89, 7.01], [-7.66, 4.7, 7.54], [-9.36, 7.97, 8.56], [-9.36, 3.48, 8.87], [-7.66, 0.2, 8.86], [-7.65, 6.39, 9.36], [-9.36, 8.18, 11.23], [-9.36, 4.79, 11.61], [-7.66, 1.44, 11.62], [-7.66, 6.56, 11.94], [-9.36, 0.46, 13.15], [-9.36, 5.58, 13.47], [-7.66, 2.24, 13.48], [-7.66, 8.39, 13.86], [-9.36, 0.65, 15.79], [-9.36, 6.8, 16.17], [-7.66, 3.46, 16.18], [-7.66, 8.57, 16.51], [-9.36, 2.47, 17.71], [-9.36, 7.59, 18.04], [-7.66, 4.25, 18.05], [-7.66, 0.85, 18.42], [-9.36, 2.66, 20.36], [-9.36, 8.81, 20.73], [-7.66, 5.47, 20.74], [-7.66, 1.04, 21.07], [-9.36, 4.49, 22.27], [-9.36, 0.06, 22.6], [-7.66, 6.26, 22.61], [-7.66, 2.86, 22.98], [-9.36, 4.66, 24.84], [-9.35, 1.3, 25.37], [-7.64, 7.58, 25.29], [-7.66, 3.07, 25.65], [-9.36, 6.38, 26.64], [-9.37, 2.16, 27.22], [-7.66, 8.09, 27.29], [-7.68, 4.9, 27.48], [-5.95, 6.17, 6.69], [-5.96, 2.99, 6.87], [-4.25, 8.89, 7.01], [-4.25, 4.7, 7.54], [-5.96, 7.97, 8.56], [-5.95, 3.48, 8.87], [-4.25, 0.2, 8.86], [-4.25, 6.39, 9.36], [-5.96, 8.18, 11.23], [-5.96, 4.79, 11.61], [-4.25, 1.44, 11.62], [-4.25, 6.56, 11.94], [-5.96, 0.46, 13.15], [-5.96, 5.58, 13.47], [-4.25, 2.24, 13.48], [-4.25, 8.39, 13.86], [-5.96, 0.65, 15.79], [-5.96, 6.8, 16.17], [-4.25, 3.46, 16.18], [-4.25, 8.57, 16.51], [-5.96, 2.47, 17.71], [-5.96, 7.59, 18.04], [-4.25, 4.25, 18.05], [-4.25, 0.85, 18.42], [-5.96, 2.66, 20.36], [-5.96, 8.81, 20.73], [-4.25, 5.47, 20.74], [-4.25, 1.04, 21.07], [-5.96, 4.49, 22.27], [-5.96, 0.06, 22.6], [-4.25, 6.26, 22.61], [-4.25, 2.86, 22.98], [-5.95, 4.65, 24.85], [-5.96, 1.29, 25.36], [-4.22, 7.54, 25.31], [-4.25, 3.06, 25.65], [-5.96, 6.36, 26.64], [-5.96, 2.16, 27.21], [-4.28, 8.07, 27.3], [-4.28, 4.87, 27.51], [-2.55, 6.17, 6.69], [-2.56, 2.99, 6.87], [-0.85, 8.89, 7.01], [-0.85, 4.7, 7.54], [-2.55, 7.97, 8.56], [-2.55, 3.48, 8.87], [-0.85, 0.2, 8.86], [-0.85, 6.39, 9.36], [-2.55, 8.18, 11.23], [-2.55, 4.79, 11.61], [-0.85, 1.44, 11.62], [-0.85, 6.56, 11.94], [-2.55, 0.46, 13.15], [-2.55, 5.58, 13.47], [-0.85, 2.24, 13.48], [-0.85, 8.39, 13.86], [-2.55, 0.65, 15.79], [-2.55, 6.8, 16.17], [-0.85, 3.46, 16.18], [-0.85, 8.57, 16.51], [-2.55, 2.47, 17.71], [-2.55, 7.59, 18.04], [-0.85, 4.25, 18.05], [-0.85, 0.85, 18.42], [-2.55, 2.66, 20.36], [-2.55, 8.81, 20.73], [-0.85, 5.47, 20.74], [-0.85, 1.04, 21.07], [-2.55, 4.49, 22.27], [-2.55, 0.06, 22.6], [-0.85, 6.26, 22.61], [-0.85, 2.86, 22.98], [-2.55, 4.65, 24.87], [-2.54, 1.29, 25.35], [-0.85, 7.53, 25.33], [-0.84, 3.07, 25.65], [-2.56, 6.34, 26.69], [-2.55, 2.14, 27.21], [-0.88, 8.09, 27.31], [-0.85, 4.87, 27.52], [-12.76, 6.17, 6.69], [-12.76, 2.99, 6.87], [-11.06, 8.89, 7.01], [-11.06, 4.7, 7.54], [-12.76, 7.97, 8.56], [-12.76, 3.48, 8.87], [-11.06, 0.2, 8.86], [-11.06, 6.39, 9.36], [-12.76, 8.18, 11.23], [-12.76, 4.79, 11.61], [-11.06, 1.44, 11.62], [-11.06, 6.56, 11.94], [-12.76, 0.46, 13.15], [-12.76, 5.58, 13.47], [-11.06, 2.24, 13.48], [-11.06, 8.39, 13.86], [-12.76, 0.65, 15.79], [-12.76, 6.8, 16.17], [-11.06, 3.46, 16.18], [-11.06, 8.57, 16.51], [-12.76, 2.47, 17.71], [-12.76, 7.59, 18.04], [-11.06, 4.25, 18.05], [-11.06, 0.85, 18.42], [-12.76, 2.66, 20.36], [-12.76, 8.81, 20.73], [-11.06, 5.47, 20.74], [-11.06, 1.04, 21.07], [-12.76, 4.49, 22.27], [-12.76, 0.06, 22.6], [-11.06, 6.26, 22.61], [-11.06, 2.86, 22.98], [-12.76, 4.67, 24.87], [-12.75, 1.3, 25.35], [-11.08, 7.58, 25.33], [-11.06, 3.07, 25.65], [-12.77, 6.37, 26.69], [-12.77, 2.13, 27.21], [-11.06, 8.09, 27.32], [-11.06, 4.9, 27.48], [-10.61, 5.51, 43.71], [-8.54, 4.98, 42.38], [-8.94, 7.05, 41.06], [-10.55, 5.73, 38.34], [-8.48, 5.19, 37.01], [-8.88, 7.25, 35.68], [-10.52, 5.92, 32.94], [-8.42, 5.38, 31.68], [-8.82, 7.44, 30.33], [-13.08, 8.11, 43.71], [-11.01, 7.58, 42.38], [-11.41, 0.11, 41.06], [-13.03, 8.33, 38.34], [-10.96, 7.79, 37.01], [-11.36, 0.31, 35.68], [-12.96, 8.54, 32.94], [-10.9, 8.0, 31.62], [-11.29, 0.54, 30.3], [-11.85, 2.04, 43.71], [-9.77, 1.51, 42.38], [-10.17, 3.58, 41.06], [-11.79, 2.26, 38.34], [-9.72, 1.72, 37.01], [-10.12, 3.78, 35.68], [-11.74, 2.47, 32.94], [-9.65, 1.91, 31.66], [-10.02, 3.97, 30.34], [-3.18, 7.25, 43.71], [-1.11, 6.71, 42.38], [-1.51, 8.79, 41.06], [-3.13, 7.46, 38.34], [-1.06, 6.92, 37.01], [-1.46, 8.99, 35.68], [-3.04, 7.69, 32.97], [-1.0, 7.16, 31.62], [-1.41, 9.23, 30.31], [-1.95, 1.17, 43.71], [-13.48, 0.64, 42.38], [-0.27, 2.71, 41.06], [-1.89, 1.39, 38.34], [-13.43, 0.85, 37.01], [-0.22, 2.91, 35.68], [-1.83, 1.61, 32.93], [-13.37, 1.07, 31.62], [-0.16, 3.13, 30.28], [-0.71, 4.64, 43.71], [-12.25, 4.11, 42.38], [-12.65, 6.18, 41.06], [-0.65, 4.86, 38.34], [-12.19, 4.32, 37.01], [-12.6, 6.39, 35.68], [-0.6, 5.07, 32.91], [-12.14, 4.53, 31.6], [-12.55, 6.61, 30.28], [-6.9, 6.38, 43.71], [-4.82, 5.85, 42.38], [-5.22, 7.92, 41.06], [-6.84, 6.59, 38.34], [-4.77, 6.06, 37.01], [-5.17, 8.12, 35.68], [-6.79, 6.79, 32.99], [-4.7, 6.28, 31.68], [-5.12, 8.34, 30.35], [-5.66, 0.3, 43.71], [-3.59, 9.32, 42.38], [-3.99, 1.84, 41.06], [-5.6, 0.52, 38.34], [-3.53, 9.53, 37.01], [-3.93, 2.05, 35.68], [-5.55, 0.7, 32.98], [-3.48, 0.2, 31.65], [-3.9, 2.27, 30.32], [-4.42, 3.77, 43.71], [-2.35, 3.24, 42.38], [-2.75, 5.32, 41.06], [-4.37, 3.99, 38.34], [-2.29, 3.45, 37.01], [-2.7, 5.52, 35.68], [-4.29, 4.19, 32.96], [-2.24, 3.68, 31.6], [-2.65, 5.79, 30.32], [-9.37, 8.98, 43.71], [-7.3, 8.45, 42.38], [-7.7, 0.98, 41.06], [-9.32, 9.2, 38.34], [-7.24, 8.66, 37.01], [-7.65, 1.18, 35.68], [-9.27, 9.37, 32.97], [-7.19, 8.86, 31.66], [-7.58, 1.39, 30.34], [-8.13, 2.91, 43.71], [-6.06, 2.37, 42.38], [-6.46, 4.45, 41.06], [-8.08, 3.12, 38.34], [-6.01, 2.58, 37.01], [-6.41, 4.65, 35.68], [-8.03, 3.31, 32.99], [-5.94, 2.79, 31.67], [-6.33, 4.87, 30.38]], "relaxed_positions_A": [[-9.36, 6.17, 6.69], [-9.36, 2.99, 6.87], [-7.66, 8.89, 7.01], [-7.66, 4.7, 7.54], [-9.36, 7.97, 8.56], [-9.36, 3.48, 8.87], [-7.66, 0.2, 8.86], [-7.65, 6.39, 9.36], [-9.36, 8.18, 11.23], [-9.36, 4.79, 11.61], [-7.66, 1.44, 11.62], [-7.66, 6.56, 11.94], [-9.36, 0.46, 13.15], [-9.36, 5.58, 13.47], [-7.66, 2.24, 13.48], [-7.66, 8.39, 13.86], [-9.36, 0.65, 15.79], [-9.36, 6.8, 16.17], [-7.66, 3.46, 16.18], [-7.66, 8.57, 16.51], [-9.36, 2.47, 17.71], [-9.36, 7.59, 18.04], [-7.66, 4.25, 18.05], [-7.66, 0.85, 18.42], [-9.36, 2.66, 20.36], [-9.36, 8.81, 20.73], [-7.66, 5.47, 20.74], [-7.66, 1.04, 21.07], [-9.36, 4.49, 22.27], [-9.36, 0.06, 22.6], [-7.66, 6.26, 22.61], [-7.66, 2.85, 22.99], [-9.36, 4.67, 24.84], [-9.36, 1.29, 25.38], [-7.64, 7.61, 25.31], [-7.66, 3.07, 25.65], [-9.36, 6.39, 26.65], [-9.37, 2.17, 27.23], [-7.67, 8.1, 27.31], [-7.68, 4.9, 27.48], [-5.95, 6.17, 6.69], [-5.96, 2.99, 6.87], [-4.25, 8.89, 7.01], [-4.25, 4.7, 7.54], [-5.96, 7.97, 8.56], [-5.95, 3.48, 8.87], [-4.25, 0.2, 8.86], [-4.25, 6.39, 9.36], [-5.96, 8.18, 11.23], [-5.96, 4.79, 11.61], [-4.25, 1.44, 11.62], [-4.25, 6.56, 11.94], [-5.96, 0.46, 13.15], [-5.96, 5.58, 13.47], [-4.25, 2.24, 13.48], [-4.25, 8.39, 13.86], [-5.96, 0.65, 15.79], [-5.96, 6.8, 16.17], [-4.25, 3.46, 16.18], [-4.25, 8.57, 16.51], [-5.96, 2.47, 17.71], [-5.96, 7.59, 18.04], [-4.25, 4.25, 18.05], [-4.25, 0.85, 18.42], [-5.96, 2.66, 20.36], [-5.96, 8.81, 20.73], [-4.25, 5.47, 20.74], [-4.25, 1.04, 21.07], [-5.96, 4.49, 22.27], [-5.96, 0.06, 22.6], [-4.25, 6.26, 22.61], [-4.25, 2.85, 22.99], [-5.96, 4.66, 24.84], [-5.96, 1.29, 25.38], [-4.23, 7.57, 25.32], [-4.26, 3.06, 25.65], [-5.96, 6.37, 26.65], [-5.96, 2.16, 27.22], [-4.29, 8.09, 27.31], [-4.28, 4.88, 27.51], [-2.55, 6.17, 6.69], [-2.56, 2.99, 6.87], [-0.85, 8.89, 7.01], [-0.85, 4.7, 7.54], [-2.55, 7.97, 8.56], [-2.55, 3.48, 8.87], [-0.85, 0.2, 8.86], [-0.85, 6.39, 9.36], [-2.55, 8.18, 11.23], [-2.55, 4.79, 11.61], [-0.85, 1.44, 11.62], [-0.85, 6.56, 11.94], [-2.55, 0.46, 13.15], [-2.55, 5.58, 13.47], [-0.85, 2.24, 13.48], [-0.85, 8.39, 13.86], [-2.55, 0.65, 15.79], [-2.55, 6.8, 16.17], [-0.85, 3.46, 16.18], [-0.85, 8.57, 16.51], [-2.55, 2.47, 17.71], [-2.55, 7.59, 18.04], [-0.85, 4.25, 18.05], [-0.85, 0.85, 18.42], [-2.55, 2.66, 20.36], [-2.55, 8.81, 20.73], [-0.85, 5.47, 20.74], [-0.85, 1.04, 21.07], [-2.55, 4.49, 22.27], [-2.55, 0.06, 22.6], [-0.85, 6.26, 22.61], [-0.85, 2.86, 22.99], [-2.56, 4.66, 24.86], [-2.54, 1.29, 25.36], [-0.85, 7.56, 25.34], [-0.85, 3.07, 25.65], [-2.56, 6.36, 26.7], [-2.55, 2.15, 27.22], [-0.88, 8.13, 27.31], [-0.85, 4.89, 27.52], [-12.76, 6.17, 6.69], [-12.76, 2.99, 6.87], [-11.06, 8.89, 7.01], [-11.06, 4.7, 7.54], [-12.76, 7.97, 8.56], [-12.76, 3.48, 8.87], [-11.06, 0.2, 8.86], [-11.06, 6.39, 9.36], [-12.76, 8.18, 11.23], [-12.76, 4.79, 11.61], [-11.06, 1.44, 11.62], [-11.06, 6.56, 11.94], [-12.76, 0.46, 13.15], [-12.76, 5.58, 13.47], [-11.06, 2.24, 13.48], [-11.06, 8.39, 13.86], [-12.76, 0.65, 15.79], [-12.76, 6.8, 16.17], [-11.06, 3.46, 16.18], [-11.06, 8.57, 16.51], [-12.76, 2.47, 17.71], [-12.76, 7.59, 18.04], [-11.06, 4.25, 18.05], [-11.06, 0.85, 18.42], [-12.76, 2.66, 20.36], [-12.76, 8.81, 20.73], [-11.06, 5.47, 20.74], [-11.06, 1.04, 21.07], [-12.76, 4.49, 22.27], [-12.76, 0.06, 22.6], [-11.06, 6.26, 22.61], [-11.06, 2.86, 22.99], [-12.76, 4.68, 24.86], [-12.75, 1.3, 25.36], [-11.08, 7.61, 25.33], [-11.06, 3.08, 25.65], [-12.77, 6.39, 26.71], [-12.77, 2.14, 27.22], [-11.06, 8.12, 27.33], [-11.06, 4.9, 27.48], [-10.6, 5.49, 43.77], [-8.52, 4.95, 42.43], [-8.92, 7.03, 41.12], [-10.54, 5.7, 38.4], [-8.47, 5.16, 37.07], [-8.87, 7.23, 35.74], [-10.51, 5.92, 32.97], [-8.41, 5.39, 31.7], [-8.81, 7.45, 30.36], [-13.07, 8.09, 43.77], [-11.0, 7.56, 42.43], [-11.4, 0.08, 41.12], [-13.02, 8.31, 38.4], [-10.94, 7.77, 37.07], [-11.35, 0.29, 35.74], [-12.95, 8.54, 32.98], [-10.9, 8.0, 31.66], [-11.28, 0.53, 30.34], [-11.84, 2.01, 43.77], [-9.76, 1.48, 42.43], [-10.16, 3.56, 41.12], [-11.78, 2.23, 38.4], [-9.71, 1.69, 37.07], [-10.11, 3.76, 35.74], [-11.74, 2.48, 32.97], [-9.65, 1.92, 31.71], [-10.01, 3.96, 30.36], [-3.17, 7.22, 43.77], [-1.1, 6.69, 42.43], [-1.5, 8.76, 41.12], [-3.12, 7.44, 38.4], [-1.05, 6.9, 37.07], [-1.45, 8.97, 35.74], [-3.04, 7.69, 33.01], [-0.99, 7.15, 31.66], [-1.4, 9.22, 30.34], [-1.94, 1.15, 43.77], [-13.47, 0.61, 42.43], [-0.26, 2.69, 41.12], [-1.88, 1.36, 38.4], [-13.42, 0.82, 37.07], [-0.21, 2.89, 35.74], [-1.82, 1.62, 32.96], [-13.36, 1.07, 31.66], [-0.15, 3.11, 30.3], [-0.7, 4.62, 43.77], [-12.24, 4.09, 42.43], [-12.64, 6.16, 41.12], [-0.64, 4.84, 38.4], [-12.18, 4.3, 37.07], [-12.58, 6.36, 35.74], [-0.58, 5.06, 32.93], [-12.12, 4.52, 31.62], [-12.54, 6.62, 30.3], [-6.89, 6.35, 43.77], [-4.81, 5.82, 42.43], [-5.21, 7.9, 41.12], [-6.83, 6.57, 38.4], [-4.76, 6.03, 37.07], [-5.16, 8.1, 35.74], [-6.78, 6.79, 33.03], [-4.7, 6.27, 31.72], [-5.11, 8.33, 30.39], [-5.65, 0.28, 43.77], [-3.57, 9.29, 42.43], [-3.98, 1.82, 41.12], [-5.59, 0.5, 38.4], [-3.52, 9.5, 37.07], [-3.92, 2.02, 35.74], [-5.54, 0.71, 33.01], [-3.47, 0.2, 31.68], [-3.9, 2.26, 30.34], [-4.41, 3.75, 43.77], [-2.34, 3.22, 42.43], [-2.74, 5.29, 41.12], [-4.36, 3.97, 38.4], [-2.28, 3.43, 37.07], [-2.69, 5.49, 35.74], [-4.27, 4.19, 32.99], [-2.23, 3.67, 31.62], [-2.65, 5.79, 30.35], [-9.36, 8.96, 43.77], [-7.29, 8.43, 42.43], [-7.69, 0.95, 41.12], [-9.31, 9.17, 38.4], [-7.23, 8.64, 37.07], [-7.63, 1.15, 35.74], [-9.26, 9.37, 33.0], [-7.19, 8.86, 31.7], [-7.59, 1.39, 30.37], [-8.12, 2.88, 43.77], [-6.05, 2.35, 42.43], [-6.45, 4.42, 41.12], [-8.07, 3.1, 38.4], [-6.0, 2.56, 37.07], [-6.4, 4.63, 35.74], [-8.01, 3.32, 33.02], [-5.94, 2.79, 31.71], [-6.33, 4.87, 30.41]], "largest_force_eV_per_A": 0.023}, "notes_on_the_results": {"warnings": ["The Fermi level has reached r²SCAN's own conduction band, whose carriers hold it back, so the barriers are less sure. The edges are read just behind the relaxed atoms."]}, "run_times": ["structure search with the learned potential PET-MAD and D3 (259 atoms): 391 s on 16 vCPUs (AMD EPYC).", "r²SCAN+rVV10 potentials and edges of a bulk crystal in our DFT code (8 atoms): 4 s on 16 vCPUs (AMD EPYC).", "HSE06 band edges of a bulk crystal in our DFT code (8 atoms): 6 s on 16 vCPUs (AMD EPYC).", "r²SCAN+rVV10 relaxation of a slab in our DFT code, 3 runs (99 to 259 atoms): 89 to 656 s each on 16 vCPUs (AMD EPYC, Intel Xeon).", "r²SCAN+rVV10 single point of a slab in our DFT code (259 atoms): 439 s on 60 vCPUs (AMD EPYC).", "r²SCAN+rVV10 single point of a slab in our DFT code, 2 runs (99 to 160 atoms): 228 to 242 s each on 16 vCPUs (AMD EPYC)."]}